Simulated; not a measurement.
{"film": "amorphous In–Ga–Zn oxide (In:Ga:Zn = 3:2:1)", "defect": "one added O", "series": "Added O atoms in amorphous In–Ga–Zn oxide (In:Ga:Zn = 3:2:1), from site to site", "method": "Plane-wave PAW DFT in our DFT code, at the one k-point (¼, ¼, ¼) and at the film's own fixed lattice. r²SCAN found the structures, with the middle of a smooth cutoff at 330 eV in the searches and then at 540 eV. HSE06, DD-PBE0 and HISS are single points at those structures, at 510 eV. DD-PBE0 has 1/ε∞ = 0.267 of exact exchange, by the film's calculated ε∞, and HISS is a double range-separated hybrid. An even number of electrons was relaxed without spin, and then tested for a lower magnetic state in r²SCAN, but in the hybrids only at a peroxide's saddles with a narrow gap. \"HSE06, relaxed\" is no single point, but has each structure converged again in HSE06. At each charge DFT relaxed starting structures about the site. Where a first round of those gave a form of the wanted sort, with an even number of electrons, a learned potential proposed more. The lowest form of that sort was taken, which needn't be the lowest in the cell. Where hops were searched, it then settled, step by step, into any lower minimum that it reaches with its charge kept, either over less than 0.2 eV or, if that minimum is no hop away, by a way no higher than its lowest hop. The film wasn't annealed about it. At −2 the added O is an oxide ion like the rest, and is taken to be the one that is left over when all O are matched to the perfect film's sites by the least movement. At 0 two O are bonded, as a peroxide. The first starts lay within about 3.5 Å of the chosen O, and were followed wherever they relaxed to. The charge −1, which has one hole within 4.2 Å of the added O, was searched from their forms. A single hole counts as trapped if two atoms have at least 0.45 of its spin in r²SCAN, by Hirshfeld's moments. r²SCAN tends to spread a hole, and to distort the film too little about it. It may find none where a hybrid would, and the hybrids' single points may bind one too weakly. That, or a missed form, would make the correlation energy U too low. So a hole was also relaxed in HSE06 directly, with the metals pushed back from one O near the defect, and the spin set there. It began from r²SCAN's lowest minimum, or from the form with no hole, and r²SCAN's starts may include its result. In \"HSE06, relaxed\", levels and comparisons between sites take the lower of the two forms, unless that hole went over 4.2 Å away. Where it's over 0.1 eV the lower, those comparisons leave out the other methods' values that involve this charge, as a film's means always do. They leave out those values in every method where HSE06's hole didn't stay at the defect, and r²SCAN's lies over 0.2 eV above one that spread or went elsewhere. A hop moves the defect by over 1.5 Å, or changes which anions are bonded to each other. It keeps its charge all the way, and in r²SCAN has a barrier back of at least 0.15 eV. Ways on which the charge leaves for a band weren't aimed at, and don't count. An oxide ion often moves by pushing on the next, so any O within 3 Å of it may make that move. But where the spare's own place moves no more than 1.5 Å, it's called a rearrangement, and isn't ranked among the ion's hops. A peroxide's paths were searched without spin, so a lower one on which its two holes part would be missed. A hop's barrier is r²SCAN's highest saddle over the start, with no zero-point energy or correction for images. Where it has several, those within 0.1 eV of that one were tested too, and some lower ones, as where its prefactor is large. So was every saddle at which a peroxide's bond is over 1.6 Å long, or shared with a third O, as the hybrids raise those. Its rate adds the waiting time over any of them that lengthens the wait by a quarter or more in some method. An untested one may still be the slowest. A rate is along that one way, and counts no time in any minimum but the start. A hop's end may fall further. A single hop may be undone, so these aren't the activation energies of diffusion. Climbing-image nudged elastic bands (NEBs) ran towards the likeliest neighbouring minima. A saddle was sought at each hump, and any that converged was relaxed down both sides, until saddles, or NEBs with no hump, joined the two ends, or a few rounds had run. The lowest hops found are given, with each sort of end in turn. Rates are from harmonic transition-state theory with quantum modes and no thermal expansion, times Skodje and Truhlar's tunnelling factor for a parabolic barrier. A prefactor is one saddle's rate divided by exp(−barrier/kT), so it includes the zero-point energy, which the barrier leaves out. Every method's rate has r²SCAN's prefactor, in which any other mode within 15 cm⁻¹ of zero counts as 15. The modes are the whole cell's, at the lower cutoff. Structures and charges are r²SCAN's. A way that was still unjoined after a few rounds of NEBs was dropped, unless those put it under every joined hop, in which case more were run. In, Ga and Zn count as bonded to O, F or N within 2.65, 2.35 and 2.5 Å, and to Cl within 0.35 more. Two anions are bonded within 2.1 Å, or 2.3 with Cl. A metal's count of O leaves out an added O₂. Its bond to O is broken or made if it passes that length by 0.15 Å on both sides.", "film's_making": "The film is modelled by 8 cubic, periodic and stoichiometric cells of 174 atoms, with no surface and no hydrogen of their own. A learned potential cooled each from a melt, at 10 K/ps from 1,900 to 700 K, at no pressure. r²SCAN relaxed the cells to zero pressure, though a cube keeps a shear stress of about 1 GPa, and aged them: it put a vacancy (neutral, and +2) or a proton at each O, or a hydride beside each metal atom, relaxed, undid that and relaxed again, and kept any form that was over 0.04 eV lower with no O–O or metal–metal bond. A wider search can still find lower ones. A sputtered or ALD film isn't made so, and its structure may differ.", "known_errors": "At 14 sites of seven such defects in two compositions, r²SCAN's search was repeated with about twice the starts and paths. Two, of F and Cl in an O's place, found lower starts and hadn't ended. Of the others' 14 lowest barriers, eight stayed within 0.05 eV, and six fell, by 3 to 23%, so a lower hop is often missed. Converged again in cells four times as large, in r²SCAN at the lower cutoff, 13 barriers moved by 0.06 eV (root mean square; 4% of their mean), and one of them by about 20%. Another, which moves 26 atoms, didn't converge there. At the same structures, 94 r²SCAN barriers, none of them O₂'s, differed in VASP by 0.05 eV (root mean square; 4% of their mean), and the oxide ion's by 9%. Against the RPA at the same structures, 131 barriers of F, Cl, N₂ and the oxide ion differed by 8% in r²SCAN, 4% in HSE06, 5% in DD-PBE0 and 14% in HISS (root mean squares, over their mean of 1.3 eV). But 31 of a peroxide were on average 5% under the RPA's in r²SCAN, and 28% over it in HSE06, 33% in DD-PBE0 and 55% in HISS. These defects' prefactors weren't tested, and nor was the harmonic approximation.", "lab_check": "We know of no measured barrier or rate that is surely this defect's, so these values are unchecked.", "cell": {"atoms": "In36 Ga24 Zn12 O102", "side_Å": 13.08, "film's_density_g/cm³": 6.15}, "site": "cell 2, site 82, an O that was chosen at random, apart from its cell's others", "charges": [{"charge": "−2", "start": {"it_is": "an oxide ion", "its_anions": [{"atom": "O", "its_metals_(and_how_many_O_each_has)": "Ga at 1.86 Å (5 O), In at 2.03 Å (5 O), In at 2.11 Å (6 O)", "Bader_charge_e": -1.29}]}, "other_charges'_lowest_forms,_with_electrons_at_the_conduction_edge": {"0": {"away_Å": 3.2, "over_this_start,_with_that_move_but_no_barrier_eV": {"r²SCAN": 1.1, "HSE06": 1.47, "DD-PBE0": 2.22, "HISS": 2.42, "HSE06, relaxed": 1.52}}, "−1": {"away_Å": 0.4, "over_this_start,_with_that_move_but_no_barrier_eV": {"r²SCAN": 0.88, "HSE06": 1.29, "DD-PBE0": 1.68, "HISS": 1.85, "HSE06, relaxed": 1.31}}}, "search": "22 relaxations at neighbouring places, 18 NEBs and 18 saddles, some of which may be the same", "hops": [{"hop": "the spare oxide ion moves on", "the_spare's_place_moves,_whichever_O_takes_it,_by_Å": 4.34, "saddles_on_the_way": 1, "film's_change": {"furthest_move": "O by 1.70 Å", "move_over_0.5_Å": "4 O", "bonds_broken": "4 In–O and 1 Ga–O", "bonds_made": "2 In–O and 3 Zn–O"}, "saddle": {"its_unstable_mode_moves_most": "O", "moving_O's_metals": "Ga at 1.78 Å (4 O), In at 2.04 Å (5 O)", "atoms_within_3.5_Å_of_the_moving_O_xyz": "O 0.00 0.00 0.00; Ga 1.45 -0.68 0.78; In -0.42 1.65 -1.12; O 0.21 0.71 2.67; O 2.64 -0.45 -0.72; O -2.41 0.94 -1.19; O 1.29 -2.55 0.94; O -0.34 0.31 -2.97; In -1.76 -0.34 2.53; Zn -0.55 2.41 1.99; In 1.62 -0.49 -2.70; O -0.68 3.20 0.24; O 2.49 -0.28 2.30; O -2.29 -2.31 -1.19; In -2.33 -0.66 -2.48", "imaginary_wavenumber_cm⁻¹": 74}, "end": {"it_is": "an oxide ion", "its_anions": [{"atom": "O", "its_metals_(and_how_many_O_each_has)": "Zn at 2.06 Å (4 O), Zn at 2.07 Å (5 O), In at 2.17 Å (6 O), In at 2.23 Å (6 O), In at 2.58 Å (6 O)", "Bader_charge_e": -1.29}]}, "end_over_the_start_eV": {"r²SCAN": 0.17, "HSE06": 0.22, "DD-PBE0": 0.23, "HISS": 0.3, "HSE06, relaxed": 0.19}, "barrier_eV": {"r²SCAN": 0.81, "HSE06": 0.85, "DD-PBE0": 0.86, "HISS": 0.91, "HSE06, relaxed": 0.84}, "barrier's_range_across_methods": {"eV": 0.1, "percent_of_their_mean": 12}, "zero-point_change_eV": -0.03, "rates": {"100 °C": {"prefactor_THz": 15.0, "log10_of_the_rate_per_second": {"r²SCAN": 2.2, "HSE06": 1.7, "DD-PBE0": 1.6, "HISS": 0.9, "HSE06, relaxed": 1.8}, "range_in_decades": 1.4}, "250 °C": {"prefactor_THz": 14.0, "log10_of_the_rate_per_second": {"r²SCAN": 5.3, "HSE06": 4.9, "DD-PBE0": 4.9, "HISS": 4.4, "HSE06, relaxed": 5.0}, "range_in_decades": 1.0}, "400 °C": {"prefactor_THz": 13.0, "log10_of_the_rate_per_second": {"r²SCAN": 7.1, "HSE06": 6.8, "DD-PBE0": 6.7, "HISS": 6.3, "HSE06, relaxed": 6.8}, "range_in_decades": 0.8}}}, {"hop": "the spare oxide ion moves on", "the_spare's_place_moves,_whichever_O_takes_it,_by_Å": 4.56, "saddles_on_the_way": 2, "film's_change": {"furthest_move": "O by 1.69 Å", "move_over_0.5_Å": "11 O and 2 Ga", "bonds_broken": "7 In–O and 1 Ga–O", "bonds_made": "3 In–O, 1 Ga–O and 1 Zn–O"}, "saddle": {"its_unstable_mode_moves_most": "O", "moving_O's_metals": "Ga at 1.94 Å (4 O), In at 2.09 Å (6 O), In at 2.45 Å (5 O), In at 2.56 Å (6 O)", "atoms_within_3.5_Å_of_the_moving_O_xyz": "O 0.00 0.00 0.00; Ga 1.01 0.07 1.66; In 1.36 0.37 -1.55; In -0.43 2.39 0.29; O -0.65 1.10 -2.18; In -2.29 0.13 -1.12; O 2.56 0.31 0.66; O 0.33 1.68 2.12; O -2.39 1.66 0.25; O 1.06 -1.66 2.21; O -2.55 -1.59 0.09; In -1.02 -2.74 -0.80; O 1.00 -3.00 -0.84; O -1.70 -1.46 -2.56", "imaginary_wavenumber_cm⁻¹": 68}, "end": {"it_is": "an oxide ion", "its_anions": [{"atom": "O", "its_metals_(and_how_many_O_each_has)": "Ga at 1.79 Å (4 O), Ga at 1.96 Å (5 O), In at 2.06 Å (6 O)", "Bader_charge_e": -1.32}]}, "end_over_the_start_eV": {"r²SCAN": 0.14, "HSE06": 0.07, "DD-PBE0": 0.06, "HISS": 0.03, "HSE06, relaxed": 0.05}, "barrier_eV": {"r²SCAN": 0.91, "HSE06": 0.87, "DD-PBE0": 0.87, "HISS": 0.88, "HSE06, relaxed": 0.83}, "barrier's_range_across_methods": {"eV": 0.09, "percent_of_their_mean": 10}, "zero-point_change_eV": 0.01, "rates": {"100 °C": {"prefactor_THz": 7.8, "log10_of_the_rate_per_second": {"r²SCAN": 0.5, "HSE06": 1.1, "DD-PBE0": 1.2, "HISS": 1.1, "HSE06, relaxed": 1.7}, "range_in_decades": 1.2}, "250 °C": {"prefactor_THz": 8.6, "log10_of_the_rate_per_second": {"r²SCAN": 4.1, "HSE06": 4.5, "DD-PBE0": 4.6, "HISS": 4.5, "HSE06, relaxed": 5.0}, "range_in_decades": 0.8}, "400 °C": {"prefactor_THz": 8.9, "log10_of_the_rate_per_second": {"r²SCAN": 6.1, "HSE06": 6.4, "DD-PBE0": 6.4, "HISS": 6.4, "HSE06, relaxed": 6.8}, "range_in_decades": 0.7}}, "notes": ["Much of the cell rearranges on the way, so its barrier and prefactor may depend strongly on the cell's size."]}], "barriers_of_the_other_hops_that_were_found,_in_r²SCAN_at_the_lower_cutoff_eV": [1.08, 1.28], "notes": ["r²SCAN's search also met a minimum 0.33 eV under the start, with the defect 5.4 Å away and 9 of the atoms moved by over 0.5 Å."]}, {"charge": "0", "start": {"it_is": "a peroxide ion", "bonds": ["O–O at 1.521 Å"], "its_anions": [{"atom": "O", "its_metals_(and_how_many_O_each_has)": "Zn at 2.10 Å (5 O), In at 2.13 Å (6 O), In at 2.37 Å (6 O)", "Bader_charge_e": -0.72}, {"atom": "O", "its_metals_(and_how_many_O_each_has)": "Ga at 2.08 Å (5 O), In at 2.27 Å (6 O), In at 2.58 Å (6 O)", "Bader_charge_e": -0.73}]}, "other_charges'_lowest_forms,_with_electrons_at_the_conduction_edge": {"−1": {"away_Å": 3.1, "over_this_start,_with_that_move_but_no_barrier_eV": {"r²SCAN": -0.22, "HSE06": -0.18, "DD-PBE0": -0.54, "HISS": -0.57, "HSE06, relaxed": -0.21}}, "−2": {"away_Å": 3.2, "over_this_start,_with_that_move_but_no_barrier_eV": {"r²SCAN": -1.1, "HSE06": -1.47, "DD-PBE0": -2.22, "HISS": -2.42, "HSE06, relaxed": -1.52}}}, "search": "36 relaxations at neighbouring places, 11 NEBs and 17 saddles, some of which may be the same", "hops": [{"hop": "the O–O bond passes to another pair of O", "saddles_on_the_way": 1, "film's_change": {"furthest_move": "O by 0.86 Å", "move_over_0.5_Å": "2 O", "bonds_broken": "1 Zn–O"}, "saddle": {"its_unstable_mode_moves_most": "O", "bonds": ["O–O at 1.904 Å", "O–O at 1.946 Å"], "its_anions": [{"atom": "O", "its_metals_(and_how_many_O_each_has)": "Zn at 2.01 Å (4 O), In at 2.06 Å (5 O), In at 2.22 Å (6 O)", "Bader_charge_e": -1.0}, {"atom": "O", "its_metals_(and_how_many_O_each_has)": "Ga at 1.81 Å (5 O), In at 2.16 Å (6 O)", "Bader_charge_e": -1.06}, {"atom": "O", "its_metals_(and_how_many_O_each_has)": "Ga at 2.11 Å (5 O), In at 2.22 Å (6 O)", "Bader_charge_e": -0.67}], "moving_O's_metals": "Ga at 2.11 Å (5 O), In at 2.22 Å (6 O)", "atoms_within_3.5_Å_of_the_moving_O_xyz": "O 0.00 0.00 0.00; O -1.61 0.59 -0.83; O 1.63 -0.01 1.06; Ga 1.22 0.00 -1.72; In -1.87 -0.93 0.77; O 1.31 1.77 -1.35; O 1.70 -1.72 -1.17; Zn -1.18 2.53 -0.55; Ga 2.27 -1.68 0.82; In 2.22 1.99 0.50; O -1.84 -2.27 -1.00; O -2.29 0.64 2.04; In -1.91 -0.62 -2.47; O -0.01 -0.09 -3.20; In 0.09 -3.15 -0.94; O 0.30 3.30 0.59; O 0.93 -3.04 1.13", "imaginary_wavenumber_cm⁻¹": 326}, "end": {"it_is": "a peroxide ion", "bonds": ["O–O at 1.488 Å"], "its_anions": [{"atom": "O", "its_metals_(and_how_many_O_each_has)": "Ga at 1.88 Å (5 O), In at 2.29 Å (6 O)", "Bader_charge_e": -0.75}, {"atom": "O", "its_metals_(and_how_many_O_each_has)": "Ga at 2.15 Å (5 O), In at 2.24 Å (6 O)", "Bader_charge_e": -0.68}]}, "end_over_the_start_eV": {"r²SCAN": 0.4, "HSE06": 0.38, "DD-PBE0": 0.39, "HISS": 0.41, "HSE06, relaxed": 0.39}, "barrier_eV": {"r²SCAN": 0.89, "HSE06": 1.22, "DD-PBE0": 1.27, "HISS": 1.52, "HSE06, relaxed": 1.23}, "barrier's_range_across_methods": {"eV": 0.63, "percent_of_their_mean": 51}, "zero-point_change_eV": -0.03, "rates": {"100 °C": {"prefactor_THz": 7.9, "log10_of_the_rate_per_second": {"r²SCAN": 0.9, "HSE06": -3.6, "DD-PBE0": -4.3, "HISS": -7.6, "HSE06, relaxed": -3.7}, "range_in_decades": 8.5}, "250 °C": {"prefactor_THz": 6.7, "log10_of_the_rate_per_second": {"r²SCAN": 4.2, "HSE06": 1.1, "DD-PBE0": 0.6, "HISS": -1.8, "HSE06, relaxed": 1.0}, "range_in_decades": 6.1}, "400 °C": {"prefactor_THz": 6.2, "log10_of_the_rate_per_second": {"r²SCAN": 6.1, "HSE06": 3.7, "DD-PBE0": 3.3, "HISS": 1.4, "HSE06, relaxed": 3.6}, "range_in_decades": 4.7}}}], "barriers_of_the_other_hops_that_were_found,_in_r²SCAN_at_the_lower_cutoff_eV": [0.96, 1.09, 1.49, 1.51, 1.85, 1.87], "notes": ["In r²SCAN, HSE06, DD-PBE0, HISS and relaxed HSE06, another charge's lowest form lies under the top of every hop that was found, so it may sooner change its charge in a film that has free electrons. Doing so in place may take more."]}], "note_on_the_runs": "A run of rough relaxations has up to four, with the time of all and the steps of the longest.", "run_times": ["rough r²SCAN relaxations of a search, in our DFT code, 15 runs (175 atoms): 472 to 3,011 s each on 4 vCPUs (AMD EPYC, AMD EPYC 9755, Intel Xeon).", "rough r²SCAN bands, with their saddles and descents, in our DFT code, 29 runs (175 atoms): 271 to 5,067 s each on 4 vCPUs (AMD EPYC, AMD EPYC 9755, Intel Xeon).", "r²SCAN saddle search and single point, in our DFT code, 3 runs (175 atoms): 254 to 786 s each on 8 vCPUs (AMD EPYC, AMD EPYC 9755, Intel Xeon).", "single points in HSE06, DD-PBE0, HISS, with the search for lower states, in our DFT code, 6 runs (175 atoms): 723 to 1,379 s each on 16 vCPUs (AMD EPYC, AMD EPYC 9755, Intel Xeon, Intel Xeon 6975P-C).", "HSE06 saddle search and single point, in our DFT code (175 atoms): 31 s on one H100.", "r²SCAN relaxation and single point, in our DFT code, 3 runs (175 atoms): 177 to 238 s each on 8 vCPUs (AMD EPYC, AMD EPYC 9755, Intel Xeon).", "HSE06 relaxation and single point, in our DFT code, 2 runs (175 atoms): 443 to 634 s each on 16 vCPUs (AMD EPYC, Intel Xeon).", "the whole cell's rough r²SCAN force constants, by finite differences, in our DFT code, 5 runs (175 atoms): 193 to 252 s each on one H100.", "HSE06 saddle search and single point, in our DFT code, 2 runs (175 atoms): 1,920 to 3,333 s each on 16 vCPUs (AMD EPYC 9755, Intel Xeon 6975P-C).", "HSE06 relaxation and single point, in our DFT code (175 atoms): 24 s on one H100."]}